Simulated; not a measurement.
{"formula": "Pd6Al2P", "space_group": "P-62m", "property": "plasma frequency and Fermi velocity", "method": {"name": "r²SCAN", "program": "The DFT code and BoltzTraP2 26.3.1", "known_error": "In our tests on 28 metals, its plasma frequencies missed the measured ones by 13% in the median and were mostly too high, most of all in the magnets Fe and FeSn, at 1.7 and 2.6 times the measured."}, "notes": ["BoltzTraP2 interpolated the bands from 154 irreducible k-points. The sums over the Fermi surface are at 300 K, without spin–orbit coupling. The plasma frequency is Drude's, unscreened. All electrons are taken to have one mean free path λ, which isn't calculated. Correlations that make electrons heavier are left out."], "structure": {"cell": {"a": 6.72, "c": 3.313}, "sites": [["Pd", "3f", 0.2556, 0, 0], ["Pd", "3g", 0.601, 0, 0.5], ["Al", "2c", "1/3", "2/3", 0], ["P", "1b", 0, 0, 0.5]], "relaxed_in": "r²SCAN", "starting_structure": "a guess, made by putting other elements into another crystal's structure, and relaxing or resizing it with learned potentials"}, "values": {"plasma_frequency_eV": 4.31, "rms_fermi_velocity_1e5_m_per_s": 5.51, "resistivity_times_mean_free_path_1e-16_ohm_m2": 16.1, "lowest_plasma_frequency_eV": 3.73, "highest_plasma_frequency_eV": 5.3, "resistivity_times_mean_free_path_along_best_axis_1e-16_ohm_m2": 11.3, "resistivity_times_mean_free_path_along_worst_axis_1e-16_ohm_m2": 20.3}, "ground_state": {"method": "r²SCAN", "program": "dft", "energy_above_hull_meV_per_atom": 6, "magnetic_order": "none"}, "notes_on_the_results": {"notes": ["The plasma frequency is 3.73 eV in the ab plane and 5.30 along c, with a root mean square of 4.31. On their own k-mesh, these sums have 0.34 states per eV and atom at the Fermi level.", "The resistivity times λ is 20.3 × 10⁻¹⁶ Ω m² in the ab plane and 11.3 along c, with a harmonic mean of 16.1."]}, "run_times": {"this_property": ["r²SCAN single point with band energies, 2 runs (9 atoms, 432 k-points): 15 s (bands at 64 k-points) and 33 s (bands at 154 k-points) on 4 vCPUs (AMD EPYC).", "r²SCAN single point with band energies (9 atoms, 432 k-points, bands at 320 k-points): 18 s on 16 vCPUs (AMD EPYC).", "BoltzTraP2, band interpolation and Boltzmann transport, 2 runs (9 atoms, 6 bands): 8 s (154 irreducible k-points) and 9 s (64 irreducible k-points) on 4 vCPUs (AMD EPYC).", "Together these used 9.1 vCPU-minutes."]}}